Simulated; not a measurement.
{"title": "Ordered monolayers of R–CH=CH₂ (R = octadecyl) on Ge(100)-(2×1), with one H on each dimer atom", "method": "Plane-wave PAW DFT in VASP 6.6.1, at 0 K with no vibrations. rev-vdW-DF2 relaxed the structures, and r²SCAN+rVV10, optB88-vdW and BEEF-vdW are single points on those. The three vdW-DFs use VASP's recommended PAW datasets at 500 eV, and r²SCAN+rVV10 harder ones at 600 eV. The single points have real-space projectors, a dipole correction and on a metal a finer mesh of k-points than the relaxations. Smearing is Gaussian, of 0.15 eV on a metal and otherwise 0.03, and energies are extrapolated to none. At each density, rigid molecules with extended chains were packed from random starts, the learned potential PET-MAD-S with D3 relaxed and varied the best of those, and DFT relaxed the lowest few. The free molecule is the lowest of up to four conformers, with its chain extended.", "known_errors": "This kind of calculation missed our marks against measured monolayers, each of which was compared at its measured density, or else at the one with the lowest energy per molecule. For 33 layers the change of work function was off by 0.5 to 0.6 eV (69 to 87%, by the functional), mostly too negative, which is about as poor as guessing one value. Only 8 of those were measured from a clean face, and there rev-vdW-DF2 was off by 0.4 eV (56%). The tilts of 22 were off by 23° (109%), mostly too large. The thicknesses of 13 were off by 18%, and the densities of 18 by 19%, both mostly too small. The energies are unchecked. A second, harder search of 55 random layers found a packing over 0.1 eV lower for 3 of them, by up to 0.3 eV (16%). It moved their changes of work function, which depend strongly on the packing, by about 0.14 eV (12%) on average, and by up to 1.6 eV. Finer k-points moved 16 layers' energies by at most 0.02 eV (0.3% on average). The layer is a perfect crystal with at most three molecules in its cell, on a flat face. So small a cell can space the heads unevenly, which overstates a layer's crowding. A real layer has disordered chains, domains and pinholes, and may rebuild the face, as thiolates do on Cu, Ag and Au by binding adatoms. The search started from the stated form of the head, with acidic protons free to move, so another form may be lower. No barrier to forming the layer, or to its falling apart, was calculated. The energies leave out the entropy that a gas loses on binding, and any solvent, so they don't by themselves say which density forms. ", "face": {"name": "Ge(100)-(2×1), with one H on each dimer atom", "made": "The slab was cut from the bulk crystal, with 7 atomic layers and an H-capped back. The lowest 2 layers and their H are held. It keeps the lattice constants of r²SCAN+rVV10, and was relaxed again in each layer's own cell."}, "molecule": {"formula": "C₂₀H₄₀", "smiles": "C=CCCCCCCCCCCCCCCCCCC", "R": "octadecyl"}, "equation": "Ge–H* + R–CH=CH₂ → Ge–CH₂CH₂R*", "notation": "* marks what is on the face, and a negative energy is downhill from the clean face and the gas. A tilt is from the face's normal, and the thickness runs from the clean face's highest atom to each molecule's highest, both other than H, and is averaged over the cell's molecules. The change of work function is that of the vacuum level over the face, against that under the slab. It leaves out band bending.", "layers": [{"molecules_per_nm²": 3.13, "area_per_molecule_Å²": 32.0, "molecules_in_the_cell": 1, "k_points": "2×4", "energy_of_the_equation_per_molecule_eV": {"rev-vdW-DF2": -2.85, "r²SCAN+rVV10": -3.0, "optB88-vdW": -3.5, "BEEF-vdW": -2.22}, "energy_per_area_in_rev-vdW-DF2_eV_per_nm²": -8.9, "change_of_work_function_eV": {"rev-vdW-DF2": -0.68, "r²SCAN+rVV10": -0.67, "optB88-vdW": -0.69, "BEEF-vdW": -0.7}, "tilt_of_each_tail_degrees": [58], "thickness_Å": 14.4, "gauche_bonds_within_the_cell's_tails": 0, "each_molecule's_bonds_to_the_face_Å": ["C–Ge 2.00"], "packings_relaxed_with_the_potential": 80, "DFT's_other_packings_above_it_eV_per_molecule": [0.19, 0.23]}], "structure_of_one_layer": {"molecules_per_nm²": 3.13, "cell_Å": [[5.657, -5.657, 0.0], [2.828, 2.828, 0.0], [0.0, 0.0, 60.0]], "atoms_Å": ["Ge 2.83 0.00 1.94 held", "H 1.98 -0.85 1.01 held", "H 3.68 0.85 1.01 held", "Ge 5.66 -2.83 1.94 held", "H 4.81 -3.67 1.00 held", "H 6.50 -1.98 1.00 held", "Ge 4.24 -1.41 3.35 held", "Ge 1.41 1.41 3.35 held", "Ge 2.85 -2.85 4.80", "Ge 5.64 -5.64 4.79", "Ge 4.25 -4.26 6.32", "Ge 1.41 -1.41 6.17", "Ge 5.67 -2.86 7.81", "Ge 2.83 0.00 7.57", "Ge 1.50 1.33 9.18", "Ge 4.16 -1.37 9.12", "Ge 0.55 -0.54 10.49", "Ge 5.11 0.50 10.40", "H 5.46 0.11 11.86", "C 3.17 2.86 12.40", "C 2.40 4.17 12.53", "C 2.44 4.79 13.93", "C 1.64 6.09 14.00", "C 1.69 6.81 15.35", "C 0.86 8.09 15.34", "C 0.85 8.82 16.68", "C 0.03 10.11 16.67", "C 0.02 10.83 18.02", "C -0.80 12.12 18.02", "C -0.82 12.82 19.38", "C -1.62 14.12 19.38", "C -1.66 14.81 20.74", "C -2.45 16.12 20.74", "C -2.49 16.80 22.11", "C -3.27 18.12 22.12", "C -3.33 18.78 23.50", "C -4.10 20.10 23.50", "C -4.18 20.76 24.88", "C -4.92 22.09 24.86", "H 4.20 2.96 12.77", "H 2.69 2.04 12.96", "H 1.34 4.00 12.24", "H 2.79 4.91 11.81", "H 3.50 4.98 14.21", "H 2.06 4.06 14.67", "H 2.00 6.77 13.21", "H 0.59 5.87 13.76", "H 2.74 7.04 15.62", "H 1.31 6.14 16.14", "H 1.25 8.77 14.55", "H -0.18 7.85 15.05", "H 1.89 9.06 16.98", "H 0.46 8.15 17.46", "H 0.43 10.80 15.90", "H -1.01 9.88 16.36", "H 1.06 11.05 18.33", "H -0.39 10.14 18.79", "H -1.83 11.90 17.70", "H -0.38 12.81 17.26", "H 0.22 13.03 19.71", "H -1.24 12.13 20.14", "H -1.19 14.82 18.63", "H -2.66 13.92 19.04", "H -2.10 14.12 21.49", "H -0.62 15.01 21.08", "H -2.00 16.82 20.01", "H -3.48 15.93 20.40", "H -1.46 16.98 22.46", "H -2.94 16.11 22.85", "H -4.30 17.94 21.75", "H -2.81 18.82 21.40", "H -2.31 18.95 23.87", "H -3.80 18.08 24.21", "H -5.12 19.93 23.11", "H -3.62 20.80 22.79", "H -3.16 20.90 25.27", "H -4.68 20.07 25.58", "H -4.45 22.80 24.16", "H -5.97 21.96 24.54", "H -4.94 22.57 25.85"]}, "run_times": ["rev-vdW-DF2 relaxation of a molecule in VASP, with the learned potential PET-MAD-S choosing the steps, 2 runs (60 atoms): 548 to 688 s each on 32 vCPUs (AMD EPYC).", "single points of a molecule in VASP, in rev-vdW-DF2, optB88-vdW, BEEF-vdW (60 atoms): 480 s on 32 vCPUs (AMD EPYC).", "single points of a molecule in VASP, in r²SCAN+rVV10 (60 atoms): 526 s on 32 vCPUs (Intel Xeon).", "search over packings with the learned potential PET-MAD-S and D3 (80 atoms): 381 s on 16 vCPUs (AMD EPYC).", "rev-vdW-DF2 relaxation in VASP, with the learned potential PET-MAD-S choosing the steps, 4 runs (80 atoms): 1,289 to 10,063 s each on 32 vCPUs (AMD EPYC).", "rev-vdW-DF2 relaxation in VASP, with the learned potential PET-MAD-S choosing the steps, 2 runs (20 atoms): 490 to 803 s each on 16 vCPUs (AMD EPYC).", "single points in VASP, in rev-vdW-DF2, optB88-vdW, BEEF-vdW (80 atoms): 1,132 s on 32 vCPUs (AMD EPYC).", "single points in VASP, in r²SCAN+rVV10, 2 runs (20 to 80 atoms): 609 to 1,853 s each on 32 vCPUs (AMD EPYC).", "single points in VASP, in rev-vdW-DF2, with spin (80 atoms): 573 s on 32 vCPUs (AMD EPYC).", "single points in VASP, in rev-vdW-DF2, optB88-vdW, BEEF-vdW (20 atoms): 1,641 s on 16 vCPUs (AMD EPYC)."]}